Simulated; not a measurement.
{"formula": "Ir2Te3", "space_group": "Pbcn", "property": "plasma frequency and Fermi velocity", "method": {"name": "r²SCAN", "program": "The DFT code and BoltzTraP2 26.3.1", "known_error": "In our tests on 28 metals, its plasma frequencies missed the measured ones by 13% in the median and were mostly too high, most of all in the magnets Fe and FeSn, at 1.7 and 2.6 times the measured."}, "notes": ["BoltzTraP2 interpolated the bands from 10920 irreducible k-points. The sums over the Fermi surface are at 300 K, without spin–orbit coupling. The plasma frequency is Drude's, unscreened. All electrons are taken to have one mean free path λ, which isn't calculated. Correlations that make electrons heavier are left out."], "caution": "Some of these results are doubtful; see the notes after them.", "values": {"plasma_frequency_eV": 0.71, "rms_fermi_velocity_1e5_m_per_s": 2.75, "resistivity_times_mean_free_path_1e-16_ohm_m2": 295, "lowest_plasma_frequency_eV": 0.58, "highest_plasma_frequency_eV": 0.89, "resistivity_times_mean_free_path_along_best_axis_1e-16_ohm_m2": 218, "resistivity_times_mean_free_path_along_worst_axis_1e-16_ohm_m2": 371}, "structure": {"cell": {"a": 9.589, "b": 6.791, "c": 6.907}, "sites": [["Ir", "8d", 0.1084, 0.2485, 0.0308], ["Te", "4c", 0, 0.5424, 0.25], ["Te", "8d", 0.1501, 0.1104, 0.3939]], "relaxed_in": "r²SCAN", "starting_structure": "a guess, made by putting other elements into another crystal's structure, and relaxing or resizing it with learned potentials"}, "ground_state": {"method": "r²SCAN", "program": "dft", "energy_above_hull_meV_per_atom": 48, "magnetic_order": "none"}, "notes_on_the_results": {"notes": ["The plasma frequency is 0.89 eV along c, 0.64 along b and 0.58 along a, with a root mean square of 0.71. On their own k-mesh, these sums have 0.058 states per eV and atom at the Fermi level.", "The resistivity times λ is 218 × 10⁻¹⁶ Ω m² along c, 345 along a and 371 along b, with a harmonic mean of 295.", "In this method it has few carriers, whose number rests on a slight overlap of the bands, so these figures are only rough.", "The remaining notes are on the crystal's structure and ground state.", "The ground state's bands, in r²SCAN, touch or overlap only slightly, and that functional can close a real gap.", "Spin–orbit coupling takes the ground state's density of states at the Fermi level from 0.07 to 0.10 per eV per atom."]}, "run_times": {"this_property": ["r²SCAN single point with band energies, 30 runs (20 atoms, 96 k-points): from 25 s (bands at 45 k-points) to 8.9 min (bands at 840 k-points) on 16 vCPUs, summing to 66 min.", "BoltzTraP2, band interpolation and Boltzmann transport, 5 runs (20 atoms, 6 bands): from 2 s (45 irreducible k-points) to 20 s (1,470 irreducible k-points) on 4 vCPUs (Intel Xeon), summing to 33 s.", "BoltzTraP2, band interpolation and Boltzmann transport, 2 runs (20 atoms, 6 bands): 70 s (3,920 irreducible k-points) and 6.9 min (10,920 irreducible k-points) on 32 vCPUs (AMD EPYC).", "Together these used 22 vCPU-hours."]}}